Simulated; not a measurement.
{"reaction": "BCl3 + SiH3 → BCl2 + SiH3Cl", "what": "Abstraction in the gas: SiH3 takes Cl from B.", "about": "One reaction of two uncharged molecules in the gas. The first is a precursor for atomic layer or chemical vapour deposition, a fragment of one or the product of its earlier exchanges, and the other a co-reactant, etchant, by-product or radical that it may meet. Such reactions run where doses overlap, and are only analogues of those on a surface. The reaction was listed by rule, so the same pair may react faster in another way, and its molecules may never have been made. Each is taken as a monomer, though some, such as BH3 and many of Al's, dimerise. Formulas show which atoms are joined, and no multiple bonds.", "method": {"program": "PySCF 2.15.1, in Gaussian basis sets with density fitting. Elements beyond Kr have scalar-relativistic core potentials, and lighter ones no relativity.", "search": "The learned potential OrbMol-v2 searched each molecule's shapes, conformers and spins. It sought the path from random guesses with the bonds half made, and by drawing the free molecules together, and followed each saddle down on both sides. Isomers of one complex are taken to interconvert freely.", "structures": "The lowest few forms of each molecule and the lowest path's saddles were relaxed in ωB97X-D3(BJ), in def2-TZVP with def2-SVP on C and H. So were that path's intermediates, and the reactants' complex and the deepest one where the potential binds them by over 34 kJ/mol, in one whole spin. That functional also gave the harmonic vibrations (by finite differences), the dipoles, the Mayer bond orders and the Hirshfeld charges, whose free atoms are spherical, spin-restricted Hartree–Fock ones.", "energies": "Single points on those structures in def2-TZVPD, with no counterpoise correction. ωB97M-V is the main method, and each molecule has the spin that is lowest in it. Open shells are unrestricted, and so is a singlet saddle, pair's complex or molecule with a partly filled d shell, where ωB97X-D3(BJ) finds that lower. Those states were tested for stability only in that functional, from which the others start. The d⁰ molecules of Cr, Ru and Os were tested too, unless a doubt says otherwise, but are taken as open shells only where all four functionals prefer that by 8 kJ/mol or more, since exact exchange favours it. Other singlet molecules are restricted and untested. r²SCAN has no exact exchange, and usually puts barriers too low. Spin–orbit coupling is left out, but for the levels of free O, OH and halogen atoms, which are from separate first-order PBE0 runs in our DFT code.", "CCSD(T)": "On restricted Hartree–Fock orbitals with a frozen core, in def2-TZVPP, plus MP2's change on going to def2-QZVPP. It isn't extrapolated to a complete basis. Transition metals' outer s and p shells, and the d shells of Ga to Br and In to I, are correlated in these valence bases with no counterpoise correction, which overbinds their saddles and complexes (by up to 26 kJ/mol, or 39%, in a few tests in MP2).", "thermal_terms": "Ideal gases at 1 bar, of rigid rotors with unscaled harmonic vibrations, each in one conformer. The entropy of modes under about 100 cm⁻¹ is damped by Grimme's formula. All the methods share these terms.", "rates": "Transition-state theory from the free reactants over each saddle, with Eckart's tunnelling. That is in series with their meeting, as hard spheres 5 Å across, and with the products' parting, by detailed balance with such a meeting (or for a single product, with its falling apart at kT/h). They're forward rates, in the limit of high pressure, with any complex in a steady state. An error of 10 kJ/mol changes one eightfold at 300 °C. The shared entropies' error can be tenfold too, and isn't in the spread."}, "known_errors": ["Against measurements on small molecules, ωB97M-V missed three of our five marks. Its reaction enthalpies are off by 7 kJ/mol on average (8%) in 27 cases with no transition metal, which passed, and by 20 (24%) in 14 with one, which missed. Its 16 rates of abstraction are off threefold on average, which passed. Its 12 other rates are off twentyfold, and their changes between like cases by 106%, which missed. The worst are its only two of transition metals: Ti(NMe2)4 with NH3 is ten million times too slow, for no known reason, and Fe(CO)4 with H2, which changes spin, 20,000 times too fast. Its 20 activation energies are off by 7 kJ/mol (42%), which missed. In that order CCSD(T), which lacks that Ti case, is off by 6%, 16%, elevenfold, eightfold and 21%. Four more cases have no calculated rate. Nearly all the rates are of silanes and germanes, and none is of Mo, W, Ru, Rh or Ir, nor of an exchange between centres, a silylation, an addition to an oxo or a transfer of O.", "In 47 random cases with a rate, most of them small, a separate search from other random starts gave one over ten times higher in 1 (2%), by 300,000 times, and over ten times lower in 2.", "DFT refines only the potential's lowest saddle for a stage, unless that fails. "], "molecules": {"BCl3": {"spin": "singlet", "reacting_bonds": ["B–Cl 1.74 Å, order 1.33"], "charges_e": ["B +0.16"], "dipole_D": 0.0, "symmetry_number": 6}, "SiH3": {"spin": "doublet", "dipole_D": 0.01, "symmetry_number": 3}, "BCl2": {"spin": "doublet", "dipole_D": 0.28, "symmetry_number": 2}, "SiH3Cl": {"spin": "singlet", "reacting_bonds": ["Si–Cl 2.05 Å, order 1.13"], "charges_e": ["Si +0.34"], "dipole_D": 1.34, "symmetry_number": 3}}, "reaction_enthalpy_at_298_K_kJ_mol": {"ωB97M-V": 43.3, "PW6B95-D3(BJ)": 39.3, "PBE0-D3(BJ)": 43.3, "r²SCAN-D4": 38.4, "CCSD(T)": 40.0, "range": "4.9 kJ/mol, 12% of their mean size", "signs": "agree"}, "of_which_zero_point_kJ_mol": 4.9, "reaction_entropy_at_298_K_J_mol_K": 14.5, "ωB97M-V_reaction_free_energy_at_1_bar_kJ_mol": {"100 °C": 37.9, "200 °C": 36.7, "300 °C": 35.4, "400 °C": 34.3}, "paths": [{"whole_spin": "doublet", "tries": 240, "path": "The lowest found. A lower one may exist.", "stages": [{"saddle_between": "the reactants' complex and the products' complex, by descents in DFT", "imaginary_mode_cm-1": "167i", "enthalpy_over_the_free_reactants_at_298_K_kJ_mol": {"ωB97M-V": 48.2, "PW6B95-D3(BJ)": 36.9, "PBE0-D3(BJ)": 34.6, "r²SCAN-D4": 32.3, "CCSD(T)": 51.8, "range": "19.5 kJ/mol, 48% of their mean size", "signs": "agree"}, "of_which_zero_point_kJ_mol": 8.4, "entropy_at_298_K_J_mol_K": -141.0, "parting": ["B–Cl 2.35 Å, order 0.37"], "forming": ["Si–Cl 2.13 Å, order 0.91"], "other_bonds_between_the_two": ["B–Si 2.47 Å, order 0.36"], "charge_on_the_first_reactants_atoms_e": -0.08, "spin_on_them": 0.76, "structure_Å": "Cl 0.00 0.00 0.00; B -0.74 2.20 0.38; Cl 0.64 3.14 0.87; Cl -1.81 2.63 -0.92; Si -1.29 0.17 1.69; H -2.68 0.53 1.32; H -0.68 0.94 2.80; H -1.31 -1.25 2.11"}], "lowest_complexes_found": [{"what": "the reactants' complex", "enthalpy_over_the_free_reactants_at_298_K_kJ_mol": {"ωB97M-V": -22.6, "PW6B95-D3(BJ)": -33.4, "PBE0-D3(BJ)": -36.1, "r²SCAN-D4": -31.2, "range": "13.5 kJ/mol, 44% of their mean size", "signs": "agree"}, "entropy_at_298_K_J_mol_K": -143.6, "parting": ["B–Cl 1.79 Å, order 1.21"], "forming": ["Si–Cl 3.07 Å, order 0.08"], "other_bonds_between_the_two": ["B–Si 2.24 Å, order 0.53"], "charge_on_the_first_reactants_atoms_e": -0.15, "spin_on_them": 0.59}]}], "rates": {"°C": [100, 200, 300, 400], "log10_rate_constant_cm3_per_molecule_and_s": {"ωB97M-V": [-20.6, -19.0, -17.9, -17.2], "PW6B95-D3(BJ)": [-19.0, -17.7, -16.9, -16.3], "PBE0-D3(BJ)": [-18.7, -17.5, -16.7, -16.1], "r²SCAN-D4": [-18.3, -17.2, -16.5, -15.9], "CCSD(T)": [-21.1, -19.4, -18.3, -17.4], "range": [2.8, 2.2, 1.8, 1.5]}, "ωB97M-V_log10_chance_per_collision": [-11.2, -9.7, -8.7, -7.9], "ωB97M-V_limited_at_300_°C_by": "a saddle", "ωB97M-V_tunnelling_factor_at_the_highest_saddle": [1.0, 1.0, 1.0, 1.0]}, "run_times": ["search over shapes, conformers and spins, with the learned potential OrbMol-v2, 4 runs (3 to 5 atoms): 10 to 12 s each on 4 vCPUs (AMD EPYC).", "ωB97X-D3(BJ) relaxations and vibrations, and single points in four functionals, in PySCF, 4 runs (3 to 5 atoms): 22 to 66 s each on 4 vCPUs (AMD EPYC).", "search for a reaction's path, with the learned potential OrbMol-v2, 2 runs (8 atoms): 167 to 309 s each on 16 vCPUs (AMD EPYC).", "ωB97X-D3(BJ) saddle search and vibrations, and single points in four functionals, in PySCF (8 atoms): 770 s on 8 vCPUs (AMD EPYC).", "ωB97X-D3(BJ) relaxation of a complex, its vibrations, and single points in four functionals, in PySCF (8 atoms): 259 s on 8 vCPUs (AMD EPYC).", "CCSD(T) in a triple-zeta basis, and MP2 in that and a quadruple-zeta one, in PySCF (8 atoms): 991 s on 16 vCPUs (AMD EPYC).", "CCSD(T) in a triple-zeta basis, and MP2 in that and a quadruple-zeta one, in PySCF, 4 runs (3 to 5 atoms): 16 to 81 s each on 4 vCPUs (AMD EPYC)."]}